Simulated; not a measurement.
{"title": "Ordered monolayers of R–COOH (R = undec-10-enyl) on bare RuAl(110)", "method": "Plane-wave PAW DFT in VASP 6.6.1, at 0 K with no vibrations. rev-vdW-DF2 relaxed the structures, and r²SCAN+rVV10, optB88-vdW and BEEF-vdW are single points on those. The three vdW-DFs use VASP's recommended PAW datasets at 500 eV, and r²SCAN+rVV10 harder ones at 600 eV. The single points have real-space projectors, a dipole correction and on a metal a finer mesh of k-points than the relaxations. Smearing is Gaussian, of 0.15 eV on a metal and otherwise 0.03, and energies are extrapolated to none. At each density, rigid molecules with extended chains were packed from random starts, the learned potential PET-MAD-S with D3 relaxed and varied the best of those, and DFT relaxed the lowest few. The free molecule is the lowest of up to four conformers, with its chain extended.", "known_errors": "This kind of calculation missed our marks against measured monolayers, each of which was compared at its measured density, or else at the one with the lowest energy per molecule. For 33 layers the change of work function was off by 0.5 to 0.6 eV (69 to 87%, by the functional), mostly too negative, which is about as poor as guessing one value. Only 8 of those were measured from a clean face, and there rev-vdW-DF2 was off by 0.4 eV (56%). The tilts of 22 were off by 23° (109%), mostly too large. The thicknesses of 13 were off by 18%, and the densities of 18 by 19%, both mostly too small. The energies are unchecked. A second, harder search of 55 random layers found a packing over 0.1 eV lower for 3 of them, by up to 0.3 eV (16%). It moved their changes of work function, which depend strongly on the packing, by about 0.14 eV (12%) on average, and by up to 1.6 eV. Finer k-points moved 16 layers' energies by at most 0.02 eV (0.3% on average). The layer is a perfect crystal with at most three molecules in its cell, on a flat face. So small a cell can space the heads unevenly, which overstates a layer's crowding. A real layer has disordered chains, domains and pinholes, and may rebuild the face, as thiolates do on Cu, Ag and Au by binding adatoms. The search started from the stated form of the head, with acidic protons free to move, so another form may be lower. No barrier to forming the layer, or to its falling apart, was calculated. The energies leave out the entropy that a gas loses on binding, and any solvent, so they don't by themselves say which density forms. ", "face": {"name": "bare RuAl(110)", "made": "The slab was cut from the bulk crystal, with 4 atomic layers. The lowest 2 are held at the bulk's places. It keeps the lattice constants of r²SCAN+rVV10, and was relaxed again in each layer's own cell.", "caveat": "In r²SCAN+rVV10 this slab is slightly lower with weak magnetic moments, which may be an artefact of the functional."}, "molecule": {"formula": "C₁₂H₂₂O₂", "smiles": "OC(=O)CCCCCCCCCC=C", "R": "undec-10-enyl"}, "equation": "R–COOH → RCOO* + ½ H₂", "notation": "* marks what is on the face, and a negative energy is downhill from the clean face and the gas. A tilt is from the face's normal, and the thickness runs from the clean face's highest atom to each molecule's highest, both other than H, and is averaged over the cell's molecules. The change of work function is that of the vacuum level over the face, against that under the slab.", "layers": [{"molecules_per_nm²": 5.32, "area_per_molecule_Å²": 18.8, "molecules_in_the_cell": 2, "k_points": "5×10", "energy_of_the_equation_per_molecule_eV": {"rev-vdW-DF2": -2.21, "r²SCAN+rVV10": -2.29, "optB88-vdW": -2.71, "BEEF-vdW": -1.68}, "energy_per_area_in_rev-vdW-DF2_eV_per_nm²": -11.7, "change_of_work_function_eV": {"rev-vdW-DF2": -1.2, "r²SCAN+rVV10": -1.23, "optB88-vdW": -1.15, "BEEF-vdW": -1.06}, "work_function_of_the_clean_slab_eV": {"rev-vdW-DF2": 4.95, "r²SCAN+rVV10": 4.81, "optB88-vdW": 4.92, "BEEF-vdW": 4.91}, "tilt_of_each_tail_degrees": [28, 28], "thickness_Å": 15.1, "gauche_bonds_within_the_cell's_tails": 0, "each_molecule's_bonds_to_the_face_Å": ["O–Al 1.90, O–Ru 2.13", "O–Al 1.90, O–Ru 2.13"], "packings_relaxed_with_the_potential": 80, "DFT's_other_packings_above_it_eV_per_molecule": [0.04, 0.05]}, {"molecules_per_nm²": 3.99, "area_per_molecule_Å²": 25.1, "molecules_in_the_cell": 1, "k_points": "7×10", "energy_of_the_equation_per_molecule_eV": {"rev-vdW-DF2": -2.17, "r²SCAN+rVV10": -2.19, "optB88-vdW": -2.64, "BEEF-vdW": -1.83}, "energy_per_area_in_rev-vdW-DF2_eV_per_nm²": -8.6, "change_of_work_function_eV": {"rev-vdW-DF2": -1.16, "r²SCAN+rVV10": -1.2, "optB88-vdW": -1.13, "BEEF-vdW": -1.05}, "work_function_of_the_clean_slab_eV": {"rev-vdW-DF2": 4.95, "r²SCAN+rVV10": 4.8, "optB88-vdW": 4.91, "BEEF-vdW": 4.9}, "tilt_of_each_tail_degrees": [45], "thickness_Å": 12.7, "gauche_bonds_within_the_cell's_tails": 0, "each_molecule's_bonds_to_the_face_Å": ["O–Al 1.92, O–Ru 2.13"], "packings_relaxed_with_the_potential": 80, "DFT's_other_packings_above_it_eV_per_molecule": [0.05, 0.14]}, {"molecules_per_nm²": 3.19, "area_per_molecule_Å²": 31.3, "molecules_in_the_cell": 2, "k_points": "5×6", "energy_of_the_equation_per_molecule_eV": {"rev-vdW-DF2": -2.05, "r²SCAN+rVV10": -2.14, "optB88-vdW": -2.47, "BEEF-vdW": -1.66}, "energy_per_area_in_rev-vdW-DF2_eV_per_nm²": -6.6, "change_of_work_function_eV": {"rev-vdW-DF2": -0.81, "r²SCAN+rVV10": -0.81, "optB88-vdW": -0.77, "BEEF-vdW": -0.68}, "work_function_of_the_clean_slab_eV": {"rev-vdW-DF2": 4.95, "r²SCAN+rVV10": 4.81, "optB88-vdW": 4.92, "BEEF-vdW": 4.91}, "tilt_of_each_tail_degrees": [54, 59], "thickness_Å": 10.6, "gauche_bonds_within_the_cell's_tails": 0, "each_molecule's_bonds_to_the_face_Å": ["O–Ru 2.10, O–Ru 2.12", "O–Ru 2.11, O–Ru 2.11"], "packings_relaxed_with_the_potential": 80, "DFT's_other_packings_above_it_eV_per_molecule": [0.01, 0.06]}], "between_the_densities": {"molecules_per_nm²_with_the_lowest_energy_per_molecule": {"rev-vdW-DF2": 5.32, "r²SCAN+rVV10": 5.32, "optB88-vdW": 5.32, "BEEF-vdW": 3.99}, "one_density_is_within_0.05_eV_of_the_lowest_in_every_method": false, "energy_of_each_added_molecule_eV": {"from 3.19 to 3.99 per nm²": {"rev-vdW-DF2": -2.6, "r²SCAN+rVV10": -2.4, "optB88-vdW": -3.3, "BEEF-vdW": -2.5}, "from 3.99 to 5.32 per nm²": {"rev-vdW-DF2": -2.3, "r²SCAN+rVV10": -2.6, "optB88-vdW": -2.9, "BEEF-vdW": -1.2}}, "note": "An added molecule's energy is a small difference between two layers, which magnifies their errors several times."}, "structure_of_one_layer": {"molecules_per_nm²": 5.32, "cell_Å": [[8.93, 0.0, 0.0], [0.0, 4.21, 0.0], [0.0, 0.0, 42.0]], "atoms_Å": ["Ru 5.95 2.10 1.00 held", "Al 4.47 0.00 1.00 held", "Ru 2.98 0.00 3.10 held", "Al 4.47 2.10 3.10 held", "Ru 2.98 2.10 5.29", "Al 4.50 -0.00 5.17", "Ru 2.98 -0.00 7.15", "Al 4.48 2.11 7.55", "Ru 0.00 2.10 1.00 held", "Al 7.44 0.00 1.00 held", "Ru 5.95 0.00 3.10 held", "Al 7.44 2.10 3.10 held", "Ru 5.93 2.10 5.23", "Al 7.44 -0.00 5.18", "Ru 5.95 0.01 7.32", "Al 7.45 2.10 7.26", "Ru 2.98 2.10 1.00 held", "Al 1.49 0.00 1.00 held", "Ru 0.00 0.00 3.10 held", "Al 1.49 2.10 3.10 held", "Ru 0.02 2.11 5.23", "Al 1.46 0.00 5.17", "Ru 0.01 -0.01 7.32", "Al 1.48 2.11 7.55", "O 4.49 -1.92 9.44", "C 5.30 -1.12 10.03", "O 5.98 -0.23 9.44", "C 5.54 -1.32 11.51", "C 4.38 -1.97 12.27", "C 4.75 -2.27 13.72", "C 3.63 -2.92 14.52", "C 4.02 -3.23 15.97", "C 2.91 -3.88 16.78", "C 3.31 -4.19 18.22", "C 2.19 -4.83 19.04", "C 2.60 -5.14 20.49", "C 1.50 -5.77 21.28", "C 0.99 -5.28 22.42", "H 5.82 -0.35 11.95", "H 6.44 -1.96 11.57", "H 4.09 -2.90 11.75", "H 3.50 -1.31 12.23", "H 5.64 -2.93 13.74", "H 5.06 -1.33 14.23", "H 2.74 -2.26 14.52", "H 3.31 -3.85 14.02", "H 4.35 -2.30 16.47", "H 4.91 -3.90 15.96", "H 2.58 -4.81 16.28", "H 2.03 -3.21 16.79", "H 3.65 -3.27 18.72", "H 4.19 -4.87 18.21", "H 1.85 -5.76 18.55", "H 1.32 -4.15 19.05", "H 2.95 -4.22 20.99", "H 3.47 -5.84 20.47", "H 1.08 -6.70 20.87", "H 1.37 -4.36 22.86", "H 0.18 -5.79 22.94", "O 1.57 1.83 9.43", "C 0.88 0.92 10.03", "O 0.08 0.14 9.44", "C 1.09 0.75 11.51", "C -0.06 0.10 12.26", "C 0.29 -0.17 13.73", "C -0.84 -0.81 14.53", "C -0.45 -1.11 15.98", "C -1.56 -1.75 16.80", "C -1.16 -2.05 18.24", "C -2.28 -2.68 19.06", "C -1.88 -2.98 20.51", "C -3.01 -3.58 21.30", "C -3.54 -3.07 22.41", "H 1.35 1.73 11.94", "H 2.00 0.13 11.60", "H -0.34 -0.84 11.75", "H -0.95 0.75 12.21", "H 1.18 -0.84 13.76", "H 0.60 0.77 14.22", "H -1.72 -0.14 14.52", "H -1.16 -1.75 14.04", "H -0.12 -0.17 16.47", "H 0.44 -1.78 15.99", "H -1.90 -2.68 16.30", "H -2.45 -1.07 16.80", "H -0.82 -1.12 18.73", "H -0.29 -2.73 18.24", "H -2.63 -3.61 18.57", "H -3.16 -2.00 19.06", "H -1.53 -2.06 21.01", "H -1.02 -3.68 20.51", "H -3.42 -4.52 20.90", "H -3.17 -2.13 22.84", "H -4.37 -3.55 22.93"]}, "run_times": ["rev-vdW-DF2 relaxation of a molecule in VASP, with the learned potential PET-MAD-S choosing the steps, 4 runs (36 atoms): 355 to 685 s each on 32 vCPUs (AMD EPYC, Intel Xeon).", "single points of a molecule in VASP, in rev-vdW-DF2, optB88-vdW, BEEF-vdW (36 atoms): 365 s on 32 vCPUs (AMD EPYC).", "single points of a molecule in VASP, in r²SCAN+rVV10 (36 atoms): 386 s on 32 vCPUs (AMD EPYC).", "rev-vdW-DF2 relaxation of a molecule in VASP, with the learned potential PET-MAD-S choosing the steps (2 atoms): 160 s on 8 vCPUs (AMD EPYC).", "single points of a molecule in VASP, in rev-vdW-DF2, optB88-vdW, BEEF-vdW (2 atoms): 206 s on 8 vCPUs (AMD EPYC).", "single points of a molecule in VASP, in r²SCAN+rVV10 (2 atoms): 183 s on 8 vCPUs (AMD EPYC).", "search over packings with the learned potential PET-MAD-S and D3, 2 runs (94 to 110 atoms): 388 to 461 s each on 32 vCPUs (Intel Xeon).", "rev-vdW-DF2 relaxation in VASP, with the learned potential PET-MAD-S choosing the steps, 9 runs (51 to 110 atoms): 984 to 5,893 s each on 32 vCPUs (AMD EPYC, Intel Xeon).", "rev-vdW-DF2 relaxation in VASP, with the learned potential PET-MAD-S choosing the steps, 9 runs (16 to 40 atoms): 523 to 2,120 s each on 16 vCPUs (AMD EPYC, Intel Xeon).", "single points in VASP, in rev-vdW-DF2, optB88-vdW, BEEF-vdW, 6 runs (51 to 110 atoms): 1,636 to 5,274 s each on 32 vCPUs (AMD EPYC, Intel Xeon).", "single points in VASP, in rev-vdW-DF2, optB88-vdW, BEEF-vdW, 6 runs (16 to 40 atoms): 1,184 to 2,850 s each on 16 vCPUs (AMD EPYC, Intel Xeon).", "single points in VASP, in r²SCAN+rVV10, 6 runs (16 to 110 atoms): 1,364 to 6,510 s each on 32 vCPUs (AMD EPYC, Intel Xeon).", "single points in VASP, in rev-vdW-DF2, with spin, 3 runs (51 to 110 atoms): 696 to 1,746 s each on 32 vCPUs (AMD EPYC).", "search over packings with the learned potential PET-MAD-S and D3 (51 atoms): 207 s on 16 vCPUs (AMD EPYC)."]}